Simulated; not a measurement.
{"title": "The binding of As–N pairs in NiSi", "host": {"structure": "MnP type", "space_group": "Pnma (62)", "sites_in_the_supercell": 96, "its_shortest_side_Å": 11.1}, "method": "Plane-wave PAW DFT in VASP 6.6.1, at 0 K and with no zero-point energy, in one periodic supercell of the ideal crystal. The learned potential PET-MAD proposed starts, and r²SCAN relaxed them. PBEsol and RPBE are single points on those structures, scaled to each one's own volume, and might themselves prefer others. All three share r²SCAN's corrections for a denser k-mesh and for elastic images. Relaxations were at a fixed lattice, at 420 eV on a 3×3×3 Γ-centred mesh. The pairs' began shaken, and any symmetry that they nearly ended with was then made exact. The guests' values are from final single points at 500 eV, on a 4×4×4 shifted mesh, with Gaussian smearing of 0.2 eV extrapolated to none. The denser mesh is 6×6×6 shifted, with r²SCAN's density held, so VASP warns of its stress and forces, which aren't used. The ratios of the host's axes are r²SCAN's in our DFT code, another code. The potential relaxed 29 placings of the pair, and r²SCAN 4 of those: the nearest few, and the potential's lowest. So a lower form, or a bound one further apart, can have been missed. Sites are compared without the correction for images, in the limit where the host is rich in Si, and another composition can favour another site. No run with a guest had spin.", "definitions": "A binding energy is the total energy of the two lone guests' cells, less that of the pair's cell and the perfect one, so it's positive where they attract. It's corrected for each cell's elastic energy with its periodic images, by point dipoles in an anisotropic continuum, from r²SCAN's stresses and stiffness in all three methods. Each guest is on the site that r²SCAN found lowest for it alone, of those listed as tried, and may shift in a pair. Only the lowest place of each sort is given, and another, such as a second kind of void, can lie within 0.03 eV. The host lacks only the atoms that the guests replace. No further vacancy, antisite or third guest takes part, and nothing precipitates, though any of those may lie far lower. Spins are collinear, with no spin–orbit coupling. A relaxation volume is that by which the free crystal would swell, and a moment is that in the atom's own sphere. A guest's neighbours are the host's atoms up to 0.35 Å beyond its nearest. A lone guest's offset of under 0.1 Å from its site may only be left from a shaken start.", "lab_check": "Pairs in compounds haven't been checked against measurements.", "known_errors": "The cell's size is probably the largest error. Going from 108 to 256 atoms moved r²SCAN's binding energy of the closest pair by 0.004 eV (2%) for Al–Al in Cu and 0.005 (10%) for Cu–Cu in Al, but by 0.08 (48%) for Ti–O in Al, whose greatest fell by 0.06 (60%). So one of under about 0.1 eV may be the cell's, even where the methods agree. Relaxing at the coarser settings can leave 0.02 eV, which is 20% of a weak binding of 0.1 eV. In five cases, denser meshes moved r²SCAN's by up to 0.024 eV (at most 14% of a case's largest), and the other two methods', with the shared correction, by up to 0.04 (at most 42%). In two, a higher cutoff with harder datasets moved them by up to 0.008 eV (5%). Those tests moved a lone guest's relaxation volume by up to 1.3 Å³ (20%). A harder search with the same potential, from another seed, found no lower pair in 6 of 6 cases. All these tests were in Al or Cu, but for one of the self-consistent mesh in Mo. Halving the smearing moves a binding energy by 0.005 eV on average (5% of a weak one), and by up to 0.025. No second code has repeated these values.", "host's_volume_per_atom_Å³": {"r²SCAN": 11.9, "PBEsol": 11.84, "RPBE": 12.47}, "lone_guests_in_r²SCAN": {"As": {"site": "in place of Si", "other_sites_tried_eV_above_it": {"in place of Ni": 2.45, "started between the sites, but a host atom then left its own site": 3.16}, "neighbours_Å": "1 Ni at 2.29, 2 Ni at 2.34, 1 Ni at 2.39, 2 Ni at 2.41", "off_its_site_Å": 0.02, "Bader_charge": -0.12, "relaxation_volume_Å³": 3.9, "principal_elastic_dipoles_eV": [3.9, 4.6, 4.7]}, "N": {"site": "off-centre in a vacancy of Ni", "other_sites_tried_eV_above_it": {"off-centre in a vacancy of Si": 1.86, "between the sites": 0.76}, "neighbours_Å": "1 Si at 1.80, 2 Si at 1.82, 1 Ni at 1.93", "off_its_site_Å": 1.03, "Bader_charge": -2.19, "relaxation_volume_Å³": 3.0, "principal_elastic_dipoles_eV": [-0.8, -0.2, 9.9]}}, "pairs": [{"distance_Å": 2.82, "binding_energy_eV": {"r²SCAN": 0.216, "PBEsol": 0.178, "RPBE": 0.18}, "of_which_the_corrections_eV": {"for_images": 0.004, "to_the_densest_mesh": 0.001}, "r²SCAN": {"their_sites'_distance_Å": 2.36, "shared_neighbours": 0, "change_in_relaxation_volume_Å³": 0.2, "host's_largest_move_Å": 0.47, "As": {"neighbours_Å": "1 Ni at 2.25, 4 Ni at 2.34", "off_its_site_Å": 0.2, "Bader_charge": -0.1}, "N": {"neighbours_Å": "1 Si at 1.79, 2 Si at 1.82, 1 Ni at 1.92", "off_its_site_Å": 1.05, "Bader_charge": -2.18}}}, {"distance_Å": 3.14, "binding_energy_eV": {"r²SCAN": 0.264, "PBEsol": 0.255, "RPBE": 0.248}, "of_which_the_corrections_eV": {"for_images": 0.003, "to_the_densest_mesh": 0.001}, "r²SCAN": {"their_sites'_distance_Å": 2.39, "shared_neighbours": 0, "change_in_relaxation_volume_Å³": -0.7, "host's_largest_move_Å": 0.44, "As": {"neighbours_Å": "1 Ni at 2.31, 1 Ni at 2.32, 2 Ni at 2.37, 1 Ni at 2.41", "off_its_site_Å": 0.05, "Bader_charge": -0.1}, "N": {"neighbours_Å": "1 Si at 1.80, 2 Si at 1.82, 1 Ni at 1.93", "off_its_site_Å": 1.02, "Bader_charge": -2.18}}}, {"distance_Å": 3.21, "binding_energy_eV": {"r²SCAN": 0.145, "PBEsol": 0.114, "RPBE": 0.112}, "of_which_the_corrections_eV": {"for_images": 0.006, "to_the_densest_mesh": -0.002}, "r²SCAN": {"their_sites'_distance_Å": 3.93, "shared_neighbours": 1, "change_in_relaxation_volume_Å³": -0.1, "host's_largest_move_Å": 0.55, "As": {"neighbours_Å": "1 Ni at 2.27, 1 Ni at 2.31, 1 Ni at 2.34, 1 Ni at 2.37, 1 Ni at 2.40, 1 Ni at 2.42", "off_its_site_Å": 0.08, "Bader_charge": -0.11}, "N": {"neighbours_Å": "1 Si at 1.80, 2 Si at 1.82, 1 Ni at 1.94", "off_its_site_Å": 1.04, "Bader_charge": -2.19}}}, {"distance_Å": 4.15, "binding_energy_eV": {"r²SCAN": -0.091, "PBEsol": -0.073, "RPBE": -0.069}, "of_which_the_corrections_eV": {"for_images": -0.002, "to_the_densest_mesh": 0.0}, "r²SCAN": {"their_sites'_distance_Å": 3.48, "shared_neighbours": 0, "change_in_relaxation_volume_Å³": -0.1, "host's_largest_move_Å": 0.39, "As": {"neighbours_Å": "1 Ni at 2.31, 2 Ni at 2.34, 2 Ni at 2.41, 1 Ni at 2.44", "off_its_site_Å": 0.04, "Bader_charge": -0.11}, "N": {"neighbours_Å": "1 Si at 1.80, 2 Si at 1.82, 1 Ni at 1.93", "off_its_site_Å": 1.03, "Bader_charge": -2.19}}}], "greatest_binding_energy_of_these_eV": {"r²SCAN": 0.264, "PBEsol": 0.255, "RPBE": 0.248}, "the_methods'_agreement": {"the_closest_form": "attracts in r²SCAN, PBEsol and RPBE", "each_method's_lowest_form": "attracts in r²SCAN, PBEsol and RPBE", "methods_that_prefer_another_form_than_r²SCAN's_by_over_0.02_eV": "none"}, "pairing_constant": {"about": "The number of pairs over the product of the lone guests' numbers, all three counted per host atom, in a dilute solution at equilibrium. It's summed over the listed forms that bind, each by its number of orientations, and has no vibrational or magnetic entropy, so it's good only to an order of magnitude at best. It's less sure where a lone guest rattles on its site, as F does in Cu, whose 24 orientations could as well count as one. The guests may not move fast enough to reach it.", "log10_at_100_°C": {"r²SCAN": 4.2, "PBEsol": 4.1, "RPBE": 4.0}, "log10_at_400_°C": {"r²SCAN": 2.7, "PBEsol": 2.6, "RPBE": 2.6}}, "atoms_near_r²SCAN's_lowest_pair_Å": "As 0.00 0.00 0.00; N 2.51 1.64 0.92; Si 2.81 1.67 -0.86; Si 2.55 0.06 1.82; Si 2.52 3.24 1.80; Ni 4.40 1.67 1.34; Ni 1.62 -0.13 -1.64; Ni -1.00 1.69 1.24; Ni -1.03 -1.71 1.27; Ni 1.59 -1.65 0.59; Ni -0.91 -0.02 -2.23; Si -1.88 -1.70 -0.94; Si -1.90 1.69 -0.98; Si 0.48 1.66 2.94; Si 5.12 0.02 -0.01; Si -2.64 -0.03 1.85; Si -0.05 3.36 -0.02; Ni 1.60 3.45 -1.60; Si 5.12 3.32 -0.02; Si 0.71 1.67 -2.78; Si 0.68 -1.70 2.77; Si -0.03 -3.34 -0.03", "doubts": ["Some of these results are doubtful; see the notes after them."], "notes_on_the_results": {"doubts": ["Alone, N is in effect an interstitial bound to a vacancy, so part of a binding may be to the vacancy.", "r²SCAN's binding energy is still -0.09 eV in the farthest form, so further shells, and the guests' periodic images, may matter too."]}, "run_times": ["a reference's energy against its size, by r²SCAN in VASP, 3 runs (4 to 8 atoms): 200 to 847 s each on 32 vCPUs (AMD EPYC).", "a reference's energy against its size, by PBEsol in VASP (8 atoms): 581 s on 32 vCPUs (AMD EPYC).", "a reference's energy against its size, by RPBE in VASP (8 atoms): 678 s on 32 vCPUs (AMD EPYC).", "a relaxation by r²SCAN at the quick settings, in VASP, 25 runs (96 to 97 atoms): 1,690 to 19,510 s each on 32 vCPUs (AMD EPYC, Intel Xeon).", "the strained host, for its stiffness, by r²SCAN in VASP, 6 runs (8 atoms): 1,081 to 1,292 s each on 32 vCPUs (AMD EPYC).", "tests of the perfect cell for a distortion and a moment, by r²SCAN in VASP (96 atoms): 10,578 s on 32 vCPUs (AMD EPYC).", "a single point by r²SCAN at the final settings, and on a denser mesh with its density held, in VASP, 11 runs (96 to 97 atoms): 3,361 to 10,722 s each on 32 vCPUs (AMD EPYC, Intel Xeon).", "a search with the learned potential PET-MAD, 11 runs: 51 to 203 s each on 8 vCPUs (AMD EPYC, Intel Xeon).", "a single point by PBEsol at the final settings, in VASP, 7 runs (96 atoms): 637 to 2,393 s each on 32 vCPUs (AMD EPYC, Intel Xeon).", "a single point by RPBE at the final settings, in VASP, 7 runs (96 atoms): 925 to 2,835 s each on 32 vCPUs (AMD EPYC, Intel Xeon)."]}